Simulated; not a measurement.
{"material": "I4/m Ba₂CaWO₆(110) on I-42d AgAlSe₂(101)", "family": "junctions of semiconductors and insulators", "design": {"substrate": "AgAlSe2", "film": "Ba2CaWO6", "fit": 1}, "method": "One abrupt interface between two stoichiometric slabs in vacuum, at 0 K, with the film strained to the substrate. Indices are on the axes of each space group's standard setting. Each crystal was relaxed beforehand in r²SCAN+rVV10 in VASP. The learned potential PET-MAD ranked its faces and endings, and with D3 chose the arrangement, and but for magnetic metals and some other magnets set the film's thinning and inner displacements and each slab's far face, which DFT holds as they are. r²SCAN+rVV10 in our DFT code (PAW, 480 eV, dipole correction) relaxed up to 6 Å on each side of the interface, and the same atoms of each slab alone, for up to three pairs of endings. The values are those of the pair with the highest work of separation less the cost of its two cuts, which is the potential's less what the bare slabs gain in DFT. Band edges are those of the unstrained bulk crystals in HSE06, plus any spin–orbit shift from r²SCAN in VASP, lined up by the atoms' potentials in each slab's middle, and followed to the interface along any field there.", "check_against_measurements": {"summary": "The valence offsets were compared with published measurements on 103 pairs, whatever face was measured, and the conduction offsets on 40, many of them derived from measured gaps. They were 0.91 and 0.93 eV off (root mean square). Half of the valence offsets were within 0.38 eV, but 19 missed by over 1 eV, and the worst by 3.9 eV. Sorted afterwards, those with a face that is said to be made neutral by a partly filled plane, or with a warning of a field, did no better than predicting no change, and those with a gap of over 6 eV were about 1.2 eV off. The work and the dipole are unchecked. About a fifth of the library was added after this comparison: most of its magnets, ordered alloys and semimetals, every crystal of over 24 atoms, and those with Pr, Nd or a noble gas.", "properties": {"valence offset": {"bar": "missed, with a mean error in a change of 0.92 eV, against a bar of 0.35 and 1.76 for predicting no change", "least_change_taken_as_resolved": "0.95 eV"}, "conduction offset": {"bar": "missed, with a mean error in a change of 0.70 eV, against a bar of 0.35 and 1.42 for predicting no change", "least_change_taken_as_resolved": "0.95 eV"}}}, "known_limit": "Our DFT code often warns that a k-mesh, which is shifted off Γ, lacks the crystal's symmetry. For 107 bulk crystals with that warning, the HSE06 gaps were within 0.1 eV of VASP's. Its effect on the slabs is untested.", "warnings": ["Nothing tests how far the two crystals would react in time, or whether this interface could be grown. Other faces, endings or oxygen contents can give very different values."], "caution": "Some of these results are doubtful; see the notes after them.", "substrate": {"formula": "AgAlSe2", "space_group": "I-42d", "lattice_lengths_A": [5.976, 5.976, 10.875], "face": "(101)", "cells_in_the_ending": 1, "outer_planes_before_relaxing": "Se, Al at 0.5 Å, Se at 1.1 Å, Al at 1.8 Å", "on_the_relaxed_bare_face": "each element's outermost atom lies at a depth of 0.0 Å for Se, 1.1 Å for Al and 2.9 Å for Ag", "hse06_gap_eV": 2.31, "r2scan_rvv10_gap_without_spin_orbit_coupling_eV": 1.78, "spin_orbit_coupling_included": true, "bare_ionisation_energy_eV": 6.39, "bare_electron_affinity_eV": 4.08}, "film": {"formula": "Ba2CaWO6", "space_group": "I4/m", "lattice_lengths_A": [5.925, 5.925, 8.382], "face": "(110)", "cells_in_the_ending": 1, "outer_planes_before_relaxing": "Ba₂O, O at 0.3 Å, CaWO₄ at 2.3 Å", "on_the_relaxed_bare_face": "each element's outermost atom lies at a depth of 0.0 Å for O, 0.3 Å for Ba, 2.1 Å for Ca and 2.2 Å for W", "note": "The lattice lengths are the unstrained crystal's, and the bare levels the strained film's.", "hse06_gap_eV": 4.25, "r2scan_rvv10_gap_without_spin_orbit_coupling_eV": 3.27, "spin_orbit_coupling_included": true, "bare_ionisation_energy_eV": 5.45, "bare_electron_affinity_eV": 1.2}, "fit": "2 cells of Ba₂CaWO₆(110) on 2 of AgAlSe₂(101), with [1-11] along [010], in 74.2 Å² and 164 atoms; the film is strained by +4.7% and +0.9% in the plane and −1.1% along its normal", "values": {"valence_offset_eV": -2.54, "conduction_offset_eV": -0.61, "work_of_separation_J_per_m2": 1.29, "shortest_distance_across_A": 1.73, "interface_dipole_eV": -3.49, "alignment": "staggered (type II), with the lower conduction edge in Ba₂CaWO₆ and the higher valence edge in AgAlSe₂"}, "standard_errors": {}, "definitions": {"valence_offset_eV": "The film's valence edge less the substrate's.", "conduction_offset_eV": "The film's conduction edge less the substrate's.", "work_of_separation_J_per_m2": "The energy to part the interface into two relaxed slabs, with the film still strained.", "shortest_distance_across_A": "The shortest distance between an atom of the substrate and one of the film.", "interface_dipole_eV": "How far joining raises the film's levels against the substrate's, from where a common vacuum level puts them."}, "search": ["the learned potential PET-MAD, with D3's dispersion, relaxed 128 placings of 4 pairs of endings, and has a work of separation of 1.33 J/m² for this one", "AgAlSe₂ ends, before relaxing and in one cell of its face, in Se, Al at 0.5 Å, Se at 1.1 Å, Al at 1.8 Å", "Ba₂CaWO₆ ends, before relaxing and in one cell of its face, in Ba₂O, O at 0.3 Å, CaWO₄ at 2.3 Å"], "other_endings": ["in the same DFT with Ba₂CaWO₆ ending in CaWO₄, Ba₂O at 2.1 Å, O at 2.3 Å, which ranks 0.08 J/m² behind: valence offset −2.46 eV, conduction offset −0.52 eV, dipole −2.34 eV and work of separation 1.21 J/m², with a bare ionisation energy of 6.51 eV for Ba₂CaWO₆ and O–Al nearest across (its joined cell's furthest atom, of O, moved 1.33 Å; less sure, for a rearranged joined cell)", "in the same DFT with AgAlSe₂ ending in Ag, Se at 0.7 Å, Ag at 1.3 Å, Se at 2.2 Å, which ranks 0.56 J/m² behind: valence offset −1.13 eV, conduction offset +0.81 eV, dipole −1.84 eV and work of separation 0.73 J/m², with a bare ionisation energy of 6.17 eV for AgAlSe₂ and O–Ag nearest across (its joined cell's furthest atom, of Ag, moved 2.34 Å; less sure, for a rearranged joined cell)"], "bonding": "shortest distance across 1.73 Å (O–Al, the film's atom first); contacts within 1.17 times their covalent radii and 0.7 Å of both atoms' shortest: O–Al 2.7 per nm² at 1.73–1.76 Å, Ba–Se 8.1 per nm² at 3.10–3.59 Å", "structure": {"cell_A": [[5.976, 0.0, 0.0], [0.0, 12.409, 0.0], [0.0, 0.0, 53.76]], "symbols": "Ag Se Ag Se Al Se Al Se Ag Se Ag Se Al Se Al Se Ag Se Ag Se Al Se Al Se Ag Se Ag Se Al Se Al Se Ag Se Ag Se Al Se Al Se Ag Se Ag Se Al Se Al Se Ag Se Ag Se Al Se Al Se Ag Se Ag Se Al Se Al Se O Ca W O O O O Ba Ba O O Ca W O O O O Ba Ba O O Ca W O O O O Ba Ba O O Ca W O O O O Ba Ba O O Ca W O O O O Ba Ba O O Ca W O O O O Ba Ba O O Ca W O O O O Ba Ba O O Ca W O O O O Ba Ba O O Ca W O O O O Ba Ba O O Ca W O O O O Ba Ba O", "substrate_atoms": 64, "positions_from_the_learned_potential_A": [[5.74, 1.44, 7.26], [3.87, 2.92, 6.66], [5.64, 4.2, 8.04], [1.63, 0.43, 8.52], [3.07, 2.38, 8.81], [1.74, 4.25, 9.59], [2.99, 6.19, 10.23], [4.47, 1.78, 10.69], [0.0, 3.77, 11.53], [4.26, 5.69, 12.19], [2.99, 1.39, 12.84], [1.49, 3.41, 13.69], [2.99, 5.21, 14.15], [4.7, 0.92, 14.8], [0.0, 2.83, 15.46], [4.48, 4.64, 15.92], [2.99, 0.45, 16.77], [1.28, 2.36, 17.42], [2.99, 4.27, 18.08], [4.48, 0.08, 18.92], [0.0, 1.89, 19.39], [4.7, 3.8, 20.04], [0.0, 5.71, 20.7], [1.49, 1.31, 21.16], [2.89, 3.38, 21.95], [1.36, 5.38, 22.61], [0.12, 0.71, 23.36], [4.66, 2.91, 23.83], [0.15, 4.66, 24.53], [1.77, 0.52, 25.38], [3.44, 2.31, 25.75], [1.77, 4.13, 26.16], [2.75, 7.64, 7.26], [0.88, 9.12, 6.66], [2.65, 10.4, 8.04], [4.62, 6.63, 8.52], [0.08, 8.58, 8.81], [4.72, 10.45, 9.59], [0.0, 12.39, 10.23], [1.49, 7.98, 10.69], [2.99, 9.98, 11.53], [1.28, 11.89, 12.19], [0.0, 7.6, 12.84], [4.48, 9.61, 13.69], [0.0, 11.42, 14.15], [1.71, 7.12, 14.8], [2.99, 9.04, 15.46], [1.49, 10.84, 15.92], [0.0, 6.65, 16.77], [4.26, 8.56, 17.42], [5.98, 10.47, 18.08], [1.49, 6.29, 18.92], [2.99, 8.09, 19.39], [1.71, 10.0, 20.04], [2.99, 11.91, 20.7], [4.48, 7.52, 21.16], [0.08, 9.46, 22.13], [4.22, 11.36, 22.66], [3.14, 7.22, 23.44], [1.43, 9.02, 24.38], [2.82, 10.97, 24.58], [4.73, 6.45, 25.4], [5.8, 8.47, 26.15], [4.36, 10.34, 26.24], [1.27, 0.93, 47.04], [5.59, 2.7, 47.1], [2.6, 12.04, 46.75], [3.94, 0.93, 47.01], [1.28, 4.46, 46.87], [3.93, 4.46, 46.85], [2.58, 12.18, 44.96], [5.59, 12.03, 45.04], [2.6, 2.72, 45.01], [5.61, 2.58, 44.83], [4.22, 4.07, 42.98], [2.6, 12.01, 42.8], [5.59, 2.7, 42.9], [0.98, 4.08, 42.94], [4.23, 1.31, 42.81], [0.99, 1.33, 42.79], [5.56, 2.81, 40.97], [2.61, 2.71, 40.83], [5.59, 12.0, 40.78], [2.64, 5.7, 40.64], [1.23, 0.97, 38.82], [5.59, 2.71, 38.73], [2.6, 12.01, 38.73], [3.97, 0.99, 38.77], [1.24, 4.43, 38.69], [3.98, 4.43, 38.64], [2.57, 12.11, 36.83], [5.59, 12.02, 36.69], [2.6, 2.7, 36.63], [5.63, 2.6, 36.49], [4.21, 4.08, 34.67], [2.6, 12.01, 34.59], [5.59, 2.71, 34.59], [0.98, 4.09, 34.63], [4.22, 1.32, 34.55], [0.99, 1.33, 34.5], [5.55, 2.83, 32.69], [2.6, 2.69, 32.64], [5.63, 11.97, 32.48], [2.73, 5.63, 32.35], [1.16, 0.98, 30.59], [5.56, 2.68, 30.57], [2.62, 11.91, 30.39], [3.99, 0.98, 30.46], [1.2, 4.42, 30.36], [3.97, 4.34, 30.3], [2.37, 12.23, 28.61], [5.57, 12.37, 28.27], [2.51, 2.56, 28.81], [4.34, 2.06, 27.2], [1.27, 7.14, 47.04], [5.59, 8.91, 47.1], [2.6, 5.84, 46.75], [3.94, 7.14, 47.01], [1.28, 10.66, 46.87], [3.93, 10.67, 46.85], [2.58, 5.97, 44.96], [5.59, 5.82, 45.04], [2.6, 8.92, 45.01], [5.61, 8.79, 44.83], [4.22, 10.27, 42.98], [2.6, 5.8, 42.8], [5.59, 8.9, 42.9], [0.98, 10.28, 42.94], [4.23, 7.52, 42.81], [0.99, 7.53, 42.79], [5.56, 9.01, 40.97], [2.61, 8.92, 40.83], [5.59, 5.8, 40.78], [2.64, 11.91, 40.64], [1.23, 7.18, 38.82], [5.59, 8.91, 38.73], [2.6, 5.81, 38.73], [3.97, 7.2, 38.77], [1.24, 10.63, 38.69], [3.98, 10.64, 38.64], [2.57, 5.91, 36.83], [5.59, 5.82, 36.69], [2.6, 8.9, 36.63], [5.63, 8.81, 36.49], [4.21, 10.28, 34.67], [2.6, 5.81, 34.59], [5.59, 8.91, 34.59], [0.98, 10.3, 34.63], [4.22, 7.53, 34.55], [0.99, 7.53, 34.5], [5.56, 9.02, 32.66], [2.62, 8.91, 32.59], [5.58, 5.83, 32.54], [2.63, 11.9, 32.32], [1.26, 7.16, 30.63], [5.64, 8.87, 30.38], [2.62, 5.79, 30.44], [4.04, 7.18, 30.54], [1.32, 10.5, 30.41], [4.03, 10.63, 30.22], [2.66, 6.06, 28.62], [5.63, 5.74, 28.46], [2.64, 8.71, 28.48], [0.16, 8.3, 27.86]], "relaxed_positions_A": [[5.74, 1.44, 7.26], [3.87, 2.92, 6.66], [5.64, 4.2, 8.04], [1.63, 0.43, 8.52], [3.07, 2.38, 8.81], [1.74, 4.25, 9.59], [2.99, 6.19, 10.23], [4.47, 1.78, 10.69], [0.0, 3.77, 11.53], [4.26, 5.69, 12.19], [2.99, 1.39, 12.84], [1.49, 3.41, 13.69], [2.99, 5.21, 14.15], [4.7, 0.92, 14.8], [0.0, 2.83, 15.46], [4.48, 4.64, 15.92], [2.99, 0.45, 16.77], [1.28, 2.36, 17.42], [2.99, 4.27, 18.08], [4.48, 0.08, 18.92], [0.0, 1.89, 19.39], [4.7, 3.8, 20.04], [0.0, 5.71, 20.7], [1.49, 1.31, 21.16], [2.85, 3.42, 21.91], [1.33, 5.39, 22.64], [0.11, 0.74, 23.36], [4.61, 2.92, 23.82], [0.1, 4.66, 24.53], [1.75, 0.48, 25.38], [3.41, 2.28, 25.74], [1.68, 4.06, 26.19], [2.75, 7.64, 7.26], [0.88, 9.12, 6.66], [2.65, 10.4, 8.04], [4.62, 6.63, 8.52], [0.08, 8.58, 8.81], [4.72, 10.45, 9.59], [0.0, 12.39, 10.23], [1.49, 7.98, 10.69], [2.99, 9.98, 11.53], [1.28, 11.89, 12.19], [0.0, 7.6, 12.84], [4.48, 9.61, 13.69], [0.0, 11.42, 14.15], [1.71, 7.12, 14.8], [2.99, 9.04, 15.46], [1.49, 10.84, 15.92], [0.0, 6.65, 16.77], [4.26, 8.56, 17.42], [5.98, 10.47, 18.08], [1.49, 6.29, 18.92], [2.99, 8.09, 19.39], [1.71, 10.0, 20.04], [2.99, 11.91, 20.7], [4.48, 7.52, 21.16], [0.1, 9.46, 22.12], [4.22, 11.35, 22.66], [3.15, 7.21, 23.42], [1.43, 9.01, 24.4], [2.83, 10.96, 24.56], [4.7, 6.46, 25.44], [5.81, 8.48, 26.17], [4.36, 10.34, 26.26], [1.29, 0.95, 47.03], [5.61, 2.72, 47.09], [2.62, 12.06, 46.74], [3.96, 0.95, 47.0], [1.3, 4.48, 46.86], [3.95, 4.48, 46.84], [2.6, 12.19, 44.95], [5.61, 12.04, 45.03], [2.63, 2.74, 45.0], [5.64, 2.6, 44.82], [4.24, 4.09, 42.97], [2.63, 12.02, 42.79], [5.61, 2.71, 42.89], [1.0, 4.1, 42.93], [4.26, 1.33, 42.8], [1.01, 1.35, 42.78], [5.58, 2.82, 40.96], [2.63, 2.73, 40.82], [5.61, 12.02, 40.77], [2.66, 5.72, 40.63], [1.25, 0.99, 38.81], [5.61, 2.72, 38.72], [2.63, 12.03, 38.72], [3.99, 1.01, 38.77], [1.26, 4.44, 38.69], [4.0, 4.45, 38.64], [2.59, 12.13, 36.82], [5.62, 12.04, 36.68], [2.63, 2.71, 36.63], [5.65, 2.62, 36.49], [4.23, 4.09, 34.67], [2.63, 12.03, 34.58], [5.61, 2.72, 34.58], [1.0, 4.11, 34.62], [4.24, 1.34, 34.54], [1.01, 1.35, 34.49], [5.56, 2.86, 32.68], [2.62, 2.69, 32.61], [5.64, 11.97, 32.45], [2.78, 5.64, 32.37], [1.2, 1.0, 30.63], [5.59, 2.69, 30.57], [2.64, 11.93, 30.4], [4.02, 0.99, 30.48], [1.23, 4.44, 30.4], [4.01, 4.38, 30.3], [2.39, 12.25, 28.62], [5.57, 12.42, 28.21], [2.55, 2.59, 28.83], [4.31, 2.04, 27.19], [1.29, 7.15, 47.03], [5.61, 8.92, 47.09], [2.62, 5.85, 46.74], [3.96, 7.16, 47.0], [1.3, 10.68, 46.86], [3.95, 10.68, 46.84], [2.6, 5.99, 44.95], [5.61, 5.84, 45.03], [2.63, 8.94, 45.0], [5.64, 8.8, 44.82], [4.24, 10.29, 42.97], [2.63, 5.82, 42.79], [5.61, 8.92, 42.89], [1.0, 10.3, 42.93], [4.26, 7.54, 42.8], [1.01, 7.55, 42.78], [5.58, 9.03, 40.96], [2.63, 8.94, 40.82], [5.61, 5.82, 40.77], [2.66, 11.93, 40.63], [1.25, 7.2, 38.81], [5.61, 8.93, 38.72], [2.63, 5.83, 38.72], [3.99, 7.21, 38.77], [1.26, 10.65, 38.69], [4.0, 10.65, 38.64], [2.59, 5.93, 36.82], [5.62, 5.83, 36.68], [2.63, 8.92, 36.63], [5.65, 8.83, 36.49], [4.23, 10.3, 34.67], [2.63, 5.83, 34.58], [5.61, 8.93, 34.58], [1.0, 10.32, 34.62], [4.24, 7.55, 34.54], [1.01, 7.55, 34.49], [5.57, 9.04, 32.66], [2.64, 8.93, 32.56], [5.6, 5.85, 32.52], [2.67, 11.91, 32.34], [1.29, 7.19, 30.67], [5.67, 8.89, 30.35], [2.65, 5.82, 30.46], [4.05, 7.2, 30.55], [1.34, 10.52, 30.43], [4.05, 10.65, 30.23], [2.64, 6.07, 28.64], [5.68, 5.76, 28.46], [2.66, 8.72, 28.47], [0.17, 8.32, 27.89]], "largest_force_eV_per_A": 0.038}, "notes_on_the_results": {"warnings": ["In the slab of Ba₂CaWO₆, the elements' potentials have shifted from the bulk's by amounts that differ by 0.42 eV, and their mean places its edges.", "The joined cell has rearranged, moving an atom of O in Ba₂CaWO₆ by 1.8 Å, and another search could end elsewhere.", "The crystals have begun to react or mix, and the values include that. These atoms have lost at least half of their shortest bonds to their own crystal, and are bonded to the other: 1 O of Ba₂CaWO₆ (from Ca to Al)."]}, "run_times": ["structure search with the learned potential PET-MAD and D3 (164 atoms): 1,021 s on 16 vCPUs (AMD EPYC).", "r²SCAN+rVV10 potentials and edges of a bulk crystal in our DFT code, 2 runs (8 to 10 atoms): 6 to 16 s each on 16 vCPUs (AMD EPYC, Intel Xeon).", "HSE06 band edges of a bulk crystal in our DFT code, 2 runs (8 to 10 atoms): 9 to 11 s each on 16 vCPUs (AMD EPYC).", "r²SCAN+rVV10 relaxation of a slab in our DFT code, 7 runs (64 to 164 atoms): 47 to 2,239 s each on 16 vCPUs (Intel Xeon).", "r²SCAN+rVV10 single point of a slab in our DFT code, 7 runs (64 to 164 atoms): 52 to 676 s each on 16 vCPUs (Intel Xeon)."]}